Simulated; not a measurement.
{"series": "Pairs of F on a site of O with a defect on a site of O in zircon-type HfSiO4, at the charge +1", "what_changes": "the partner", "about": "These values are gathered from the members' own records, and the series may have further members that aren't given here. A pair of members is compared in the methods that have both. The methods disagree on it if two put it in opposite orders, each by more than any stated margin, and it's otherwise too close to tell if one is within that margin. Signs are counted likewise. A percentage is null where the mean size is within the margin. Agreement between methods doesn't show that they're right.", "quantities": [{"quantity": "the relaxation volume with the Fermi level tied to the conduction band's edge, in Å³", "methods_and_checks": ["Plane-wave PAW DFT, from supercells' stresses, with each method on its own lattice. Against measurements, and as a share of their mean size, HSE06 missed the volumes of 12 dopants in Si, Ge, GaAs and diamond by 20% on average, the pressure shifts of 16 levels in Si, Ge, GaAs and InP by 19%, and the traceless dipoles of 6 defects in Si and diamond by 26%, with every clear sign right. Most of those levels' shifts are largely the band's own. No other host was checked, and so no oxide or nitride."], "members": [{"member": "N on a site of O", "HSE06": 7.8, "DD-r²SCAN": 7.6, "r²SCAN": 7.6}, {"member": "a vacancy of O", "HSE06": 1.2, "DD-r²SCAN": 1.1, "r²SCAN": 1.2}], "agreement": {"margin": 0.7, "all methods": {"on_each_member's_sign": {"agree": 2, "disagree": 0}, "on_each_pair's_order": {"agree": 1, "disagree": 0}}, "DD-r²SCAN against HSE06": {"on_each_member's_sign": {"agree": 2, "disagree": 0}, "on_each_pair's_order": {"agree": 1, "disagree": 0}, "mean_difference": -0.15, "mean_absolute_difference_as_percent_of_the_mean_size": 3.3, "mean_absolute_difference_in_changes_between_members_as_percent_of_their_mean_size": 1.5}, "r²SCAN against HSE06": {"on_each_member's_sign": {"agree": 2, "disagree": 0}, "on_each_pair's_order": {"agree": 1, "disagree": 0}, "mean_difference": -0.1, "mean_absolute_difference_as_percent_of_the_mean_size": 2.2, "mean_absolute_difference_in_changes_between_members_as_percent_of_their_mean_size": 3.0}}}]}